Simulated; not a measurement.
{"series": "Thermal ALD from Co(tmeda)Cl2 and SiH4 and then H2", "what_changes": "the film or its face", "about": "These values are gathered from the members' own records, and the series may have further members that aren't given here. A pair of members is compared in the methods that have both. The methods disagree on it if two put it in opposite orders, each by more than any stated margin, and it's otherwise too close to tell if one is within that margin. Signs are counted likewise. A percentage is null where the mean size is within the margin. Agreement between methods doesn't show that they're right.", "quantities": [{"quantity": "the lowest temperature at which the film grows, limited or not, in K", "methods_and_checks": ["Our own mean-field simulations of thermal ALD on one face of the film, every 25 °C from 50 to 650 °C, with rate constants from plane-wave DFT: rev-vdW-DF2's structures and vibrations, and each functional's single points. The model has only the film's own surface and buries free carbon only where a quantity says so, so it can miss the decomposition that ends a real window. It assumes that by-products never return, so that an uphill cycle can run, that a dose of Si or B limits itself, and that just one layer of a compound film can react in a cycle, and mixes freely. It also assumes that H and a co-reactant's own species don't crowd the precursor's, though in DFT's layers they do. Many windows rest on that, so a note gives rev-vdW-DF2's value with shared crowding where it differs. Each cycle has its own list of steps, whose choice can change a carbon-bearing precursor's growth hundreds of times, and decide whether there is any. A full layer can jam, since a step's products need their whole size in it, which can give a false lack of growth. Growth counts as the film's where it's near its composition, the precursor doesn't go on depositing with its residues, and no one foreign solid stays favoured, with over one atom a nm² of its foreign elements on the face, through all the doses (in unlimited growth, the precursor's) of the last cycle, or of most of the last ones where they swing. One usually is after some dose, so a real film may be impure. Growth doesn't count as self-limited where a longer dose of the precursor, or of a co-reactant with Al or Zn, was found to raise the deposit steeply, to several layers. All four functionals put every checked deposition from a halide, a carbonyl or RuO4 too far uphill, by about half of its enthalpy's mean size, so a lack of growth, or etching, may be false even where they agree. This model missed our pass mark against published processes (70% of each outcome right, and temperatures within 50 K, better than guessing their median and 75% in order). So did an earlier version, whose cases guided its changes. It ran at its own doses, on flat faces, and is fitted to no case, but wasn't built blind to any. Growth counted, self-limited or not, at any temperature that the paper tried, unless one foreign solid stayed favoured. The figures are rev-vdW-DF2's. Its new cases are too few for a pass. Of 6 processes that grew the metal, it grew it in 3, but all of those are just old cases with one more dose. In 6 that grew an oxide or a nitride, it grew no metal, but nothing else either. For 7 precursors, its temperatures of decomposition were a mean 219 K from the published ones (42% of the absolute temperature; +162 K with its sign), or 120 K (23%; +40 K) if their carbon can become graphite, against 85 K for guessing their median. Many of the published ones are only upper bounds, and one is disputed. On the old cases, which are no test of the changes, it grew the metal in 19 of the 24 that did (RPBE in 4, and rev-vdW-DF2 in 2 if every adsorbate crowds every other), and wrongly in 3 of the 11 that didn't. It was off by 78 K (16%; +58 K) in 18 lowest reported temperatures of growth, against 47 K for guessing, and by 267 K (50%; +255 K) in 8 of decomposition, or 126 K (24%; +37 K) with graphite, against 86 K. Temperatures outside 50 to 650 °C count as those ends, and without graphite 9 of the 15 precursors didn't decompose below 650 °C. Most of the processes that grew the metal burn the ligands of Ru, Rh or Ir, and none confirms the model's growth from a chloride, or of a silicide or an aluminide. The model also missed our pass mark on published processes for Co, Cu, Ni, Pt, W and four nitrides, with no silicide or aluminide among them. They were listed beforehand, but the model was then changed after runs on closely related cycles, and a few weren't calculated. In rev-vdW-DF2 it grew the metal in 13 of 15 that did (7 if every adsorbate crowds every other, and 4 in RPBE), though two of those were only a Cu precursor's own decomposition. The count stayed at 13 until more of nitrogen's steps were added, which made it 14, but that came after these results had been seen, so the gain is no test. It grew the metal in just 2 of 12 more that had been set aside as poorer tests. It grew a conducting nitride in 2 of 10 that did, and only from 450 °C. Of 28 that gave an oxide, another nitride or nothing, it wrongly grew the conductor in 11 (4 with that crowding), and nothing in 14. With O₂ or O₃ as the only co-reactant, all 12 processes of Co, Cu, Ni and W really gave oxides, but it gave the metal in 7. It was off by a mean 122 K (23% of the absolute temperature; +89 K with its sign) in 11 lowest reported temperatures of growth, most of all on the nitrides, against 79 K for guessing their median. In 11 temperatures of decomposition, many only bounds and none on Cu or Ni, it was off by 264 K (51%; +264 K), or 135 K (26%; +84 K) with graphite, against 66 K. Those figures count as 650 °C the 2 that didn't grow below that, and the 7 that didn't decompose (1 with graphite)."], "members": [{"member": "CoSi(100)", "note": "None up to 923 K in rev-vdW-DF2, r²SCAN+rVV10 and optB88-vdW. Perhaps lower in RPBE. At 50 °C in RPBE the deposit's ratio of Si to Co is over an eighth off 1, so some or all of it is another silicide or the metal, though it counts as CoSi. Any metal from the precursor by itself grows at this compound face's rates, though it would soon cover the face, so such growth may be false. As the precursor lands, a ligand already lets go of much of its hold on the metal, so its binding includes that, and its first barriers aren't those of the whole molecule. Whether a search finds such a form is partly chance, and can make similar precursors' binding differ by over 2 eV. The precursor's carbon has no sink in the model's main runs, so any that stays shuts the face, and limits the growth by assumption. A lack of deposition by the precursor alone, or a window's upper end, is therefore no sign that it's stable. In the other limit, if its carbon can also become graphite with no barrier, which may be too easy, the precursor alone first goes on depositing at 525 °C in rev-vdW-DF2. In rev-vdW-DF2 at 250 to 400 °C a dose converts or removes nearly all of the main solid in the one layer within reach, so with a deeper reach it might go on."}, {"member": "CoSi₂(110)", "note": "None up to 923 K in RPBE. How much of it would form wasn't calculated. Any metal from the precursor by itself grows at this compound face's rates, though it would soon cover the face, so such growth may be false. The precursor's carbon has no sink in the model's main runs, so any that stays shuts the face, and limits the growth by assumption. A lack of deposition by the precursor alone, or a window's upper end, is therefore no sign that it's stable. In the other limit, if its carbon can also become graphite with no barrier, which may be too easy, the precursor alone first goes on depositing at 400 °C in rev-vdW-DF2. Growth counts as self-limited at 625 to 650 °C in optB88-vdW, though it's unlimited at a lower temperature. Only thresholds tell the two apart, so it may still rise in step with the dose. Near or below the simulated amounts of SiCl*, DFT's layers rebuild the face or react, so their saturation is unsure, and a real face may go on reacting."}, {"member": "CoSi₂(111)", "note": "With shared crowding, 373 K. Any metal from the precursor by itself grows at this compound face's rates, though it would soon cover the face, so such growth may be false. As the precursor lands, a ligand already lets go of much of its hold on the metal, so its binding includes that, and its first barriers aren't those of the whole molecule. Whether a search finds such a form is partly chance, and can make similar precursors' binding differ by over 2 eV. The precursor's carbon has no sink in the model's main runs, so any that stays shuts the face, and limits the growth by assumption. A lack of deposition by the precursor alone, or a window's upper end, is therefore no sign that it's stable. In the other limit, if its carbon can also become graphite with no barrier, which may be too easy, the precursor alone first goes on depositing at 450 °C in rev-vdW-DF2. In rev-vdW-DF2 at 150 to 400 °C a dose converts or removes nearly all of the main solid in the one layer within reach, so with a deeper reach it might go on. Near or below the simulated amounts of Cl*, DFT's layers rebuild the face or react, so their saturation is unsure, and a real face may go on reacting.", "r²SCAN+rVV10": 423.0, "optB88-vdW": 373.0, "RPBE": 473.0}]}, {"quantity": "the lowest temperature at which the precursor by itself goes on depositing its metal, or a carbide, nitride, oxide or phosphide of it, in K", "methods_and_checks": ["Our own mean-field simulations of thermal ALD on one face of the film, every 25 °C from 50 to 650 °C, with rate constants from plane-wave DFT: rev-vdW-DF2's structures and vibrations, and each functional's single points. The model has only the film's own surface and buries free carbon only where a quantity says so, so it can miss the decomposition that ends a real window. It assumes that by-products never return, so that an uphill cycle can run, that a dose of Si or B limits itself, and that just one layer of a compound film can react in a cycle, and mixes freely. It also assumes that H and a co-reactant's own species don't crowd the precursor's, though in DFT's layers they do. Many windows rest on that, so a note gives rev-vdW-DF2's value with shared crowding where it differs. Each cycle has its own list of steps, whose choice can change a carbon-bearing precursor's growth hundreds of times, and decide whether there is any. A full layer can jam, since a step's products need their whole size in it, which can give a false lack of growth. Growth counts as the film's where it's near its composition, the precursor doesn't go on depositing with its residues, and no one foreign solid stays favoured, with over one atom a nm² of its foreign elements on the face, through all the doses (in unlimited growth, the precursor's) of the last cycle, or of most of the last ones where they swing. One usually is after some dose, so a real film may be impure. Growth doesn't count as self-limited where a longer dose of the precursor, or of a co-reactant with Al or Zn, was found to raise the deposit steeply, to several layers. All four functionals put every checked deposition from a halide, a carbonyl or RuO4 too far uphill, by about half of its enthalpy's mean size, so a lack of growth, or etching, may be false even where they agree. This model missed our pass mark against published processes (70% of each outcome right, and temperatures within 50 K, better than guessing their median and 75% in order). So did an earlier version, whose cases guided its changes. It ran at its own doses, on flat faces, and is fitted to no case, but wasn't built blind to any. Growth counted, self-limited or not, at any temperature that the paper tried, unless one foreign solid stayed favoured. The figures are rev-vdW-DF2's. Its new cases are too few for a pass. Of 6 processes that grew the metal, it grew it in 3, but all of those are just old cases with one more dose. In 6 that grew an oxide or a nitride, it grew no metal, but nothing else either. For 7 precursors, its temperatures of decomposition were a mean 219 K from the published ones (42% of the absolute temperature; +162 K with its sign), or 120 K (23%; +40 K) if their carbon can become graphite, against 85 K for guessing their median. Many of the published ones are only upper bounds, and one is disputed. On the old cases, which are no test of the changes, it grew the metal in 19 of the 24 that did (RPBE in 4, and rev-vdW-DF2 in 2 if every adsorbate crowds every other), and wrongly in 3 of the 11 that didn't. It was off by 78 K (16%; +58 K) in 18 lowest reported temperatures of growth, against 47 K for guessing, and by 267 K (50%; +255 K) in 8 of decomposition, or 126 K (24%; +37 K) with graphite, against 86 K. Temperatures outside 50 to 650 °C count as those ends, and without graphite 9 of the 15 precursors didn't decompose below 650 °C. Most of the processes that grew the metal burn the ligands of Ru, Rh or Ir, and none confirms the model's growth from a chloride, or of a silicide or an aluminide. The model also missed our pass mark on published processes for Co, Cu, Ni, Pt, W and four nitrides, with no silicide or aluminide among them. They were listed beforehand, but the model was then changed after runs on closely related cycles, and a few weren't calculated. In rev-vdW-DF2 it grew the metal in 13 of 15 that did (7 if every adsorbate crowds every other, and 4 in RPBE), though two of those were only a Cu precursor's own decomposition. The count stayed at 13 until more of nitrogen's steps were added, which made it 14, but that came after these results had been seen, so the gain is no test. It grew the metal in just 2 of 12 more that had been set aside as poorer tests. It grew a conducting nitride in 2 of 10 that did, and only from 450 °C. Of 28 that gave an oxide, another nitride or nothing, it wrongly grew the conductor in 11 (4 with that crowding), and nothing in 14. With O₂ or O₃ as the only co-reactant, all 12 processes of Co, Cu, Ni and W really gave oxides, but it gave the metal in 7. It was off by a mean 122 K (23% of the absolute temperature; +89 K with its sign) in 11 lowest reported temperatures of growth, most of all on the nitrides, against 79 K for guessing their median. In 11 temperatures of decomposition, many only bounds and none on Cu or Ni, it was off by 264 K (51%; +264 K), or 135 K (26%; +84 K) with graphite, against 66 K. Those figures count as 650 °C the 2 that didn't grow below that, and the 7 that didn't decompose (1 with graphite)."], "members": [{"member": "CoSi(100)", "note": "No temperature can be given in r²SCAN+rVV10 and RPBE. Any metal from the precursor by itself grows at this compound face's rates, though it would soon cover the face, so such growth may be false. As the precursor lands, a ligand already lets go of much of its hold on the metal, so its binding includes that, and its first barriers aren't those of the whole molecule. Whether a search finds such a form is partly chance, and can make similar precursors' binding differ by over 2 eV. The precursor's carbon has no sink in the model's main runs, so any that stays shuts the face, and limits the growth by assumption. A lack of deposition by the precursor alone, or a window's upper end, is therefore no sign that it's stable. In the other limit, if its carbon can also become graphite with no barrier, which may be too easy, the precursor alone first goes on depositing at 525 °C in rev-vdW-DF2.", "optB88-vdW": 823.0}, {"member": "CoSi₂(110)", "note": "No temperature can be given in r²SCAN+rVV10 and RPBE. Any metal from the precursor by itself grows at this compound face's rates, though it would soon cover the face, so such growth may be false. The precursor's carbon has no sink in the model's main runs, so any that stays shuts the face, and limits the growth by assumption. A lack of deposition by the precursor alone, or a window's upper end, is therefore no sign that it's stable. In the other limit, if its carbon can also become graphite with no barrier, which may be too easy, the precursor alone first goes on depositing at 400 °C in rev-vdW-DF2."}, {"member": "CoSi₂(111)", "note": "No temperature can be given in rev-vdW-DF2, optB88-vdW and RPBE. With shared crowding, 773 K. Any metal from the precursor by itself grows at this compound face's rates, though it would soon cover the face, so such growth may be false. As the precursor lands, a ligand already lets go of much of its hold on the metal, so its binding includes that, and its first barriers aren't those of the whole molecule. Whether a search finds such a form is partly chance, and can make similar precursors' binding differ by over 2 eV. The precursor's carbon has no sink in the model's main runs, so any that stays shuts the face, and limits the growth by assumption. A lack of deposition by the precursor alone, or a window's upper end, is therefore no sign that it's stable. In the other limit, if its carbon can also become graphite with no barrier, which may be too easy, the precursor alone first goes on depositing at 450 °C in rev-vdW-DF2. Near or below the simulated amounts of Cl*, DFT's layers rebuild the face or react, so their saturation is unsure, and a real face may go on reacting.", "r²SCAN+rVV10": 748.0}]}, {"quantity": "the lowest temperature at which one dose of the precursor by itself leaves a C atom a nm² in broken ligands, in K", "methods_and_checks": ["Our own mean-field simulations of thermal ALD on one face of the film, every 25 °C from 50 to 650 °C, with rate constants from plane-wave DFT: rev-vdW-DF2's structures and vibrations, and each functional's single points. The model has only the film's own surface and buries free carbon only where a quantity says so, so it can miss the decomposition that ends a real window. It assumes that by-products never return, so that an uphill cycle can run, that a dose of Si or B limits itself, and that just one layer of a compound film can react in a cycle, and mixes freely. It also assumes that H and a co-reactant's own species don't crowd the precursor's, though in DFT's layers they do. Many windows rest on that, so a note gives rev-vdW-DF2's value with shared crowding where it differs. Each cycle has its own list of steps, whose choice can change a carbon-bearing precursor's growth hundreds of times, and decide whether there is any. A full layer can jam, since a step's products need their whole size in it, which can give a false lack of growth. Growth counts as the film's where it's near its composition, the precursor doesn't go on depositing with its residues, and no one foreign solid stays favoured, with over one atom a nm² of its foreign elements on the face, through all the doses (in unlimited growth, the precursor's) of the last cycle, or of most of the last ones where they swing. One usually is after some dose, so a real film may be impure. Growth doesn't count as self-limited where a longer dose of the precursor, or of a co-reactant with Al or Zn, was found to raise the deposit steeply, to several layers. All four functionals put every checked deposition from a halide, a carbonyl or RuO4 too far uphill, by about half of its enthalpy's mean size, so a lack of growth, or etching, may be false even where they agree. This model missed our pass mark against published processes (70% of each outcome right, and temperatures within 50 K, better than guessing their median and 75% in order). So did an earlier version, whose cases guided its changes. It ran at its own doses, on flat faces, and is fitted to no case, but wasn't built blind to any. Growth counted, self-limited or not, at any temperature that the paper tried, unless one foreign solid stayed favoured. The figures are rev-vdW-DF2's. Its new cases are too few for a pass. Of 6 processes that grew the metal, it grew it in 3, but all of those are just old cases with one more dose. In 6 that grew an oxide or a nitride, it grew no metal, but nothing else either. For 7 precursors, its temperatures of decomposition were a mean 219 K from the published ones (42% of the absolute temperature; +162 K with its sign), or 120 K (23%; +40 K) if their carbon can become graphite, against 85 K for guessing their median. Many of the published ones are only upper bounds, and one is disputed. On the old cases, which are no test of the changes, it grew the metal in 19 of the 24 that did (RPBE in 4, and rev-vdW-DF2 in 2 if every adsorbate crowds every other), and wrongly in 3 of the 11 that didn't. It was off by 78 K (16%; +58 K) in 18 lowest reported temperatures of growth, against 47 K for guessing, and by 267 K (50%; +255 K) in 8 of decomposition, or 126 K (24%; +37 K) with graphite, against 86 K. Temperatures outside 50 to 650 °C count as those ends, and without graphite 9 of the 15 precursors didn't decompose below 650 °C. Most of the processes that grew the metal burn the ligands of Ru, Rh or Ir, and none confirms the model's growth from a chloride, or of a silicide or an aluminide. The model also missed our pass mark on published processes for Co, Cu, Ni, Pt, W and four nitrides, with no silicide or aluminide among them. They were listed beforehand, but the model was then changed after runs on closely related cycles, and a few weren't calculated. In rev-vdW-DF2 it grew the metal in 13 of 15 that did (7 if every adsorbate crowds every other, and 4 in RPBE), though two of those were only a Cu precursor's own decomposition. The count stayed at 13 until more of nitrogen's steps were added, which made it 14, but that came after these results had been seen, so the gain is no test. It grew the metal in just 2 of 12 more that had been set aside as poorer tests. It grew a conducting nitride in 2 of 10 that did, and only from 450 °C. Of 28 that gave an oxide, another nitride or nothing, it wrongly grew the conductor in 11 (4 with that crowding), and nothing in 14. With O₂ or O₃ as the only co-reactant, all 12 processes of Co, Cu, Ni and W really gave oxides, but it gave the metal in 7. It was off by a mean 122 K (23% of the absolute temperature; +89 K with its sign) in 11 lowest reported temperatures of growth, most of all on the nitrides, against 79 K for guessing their median. In 11 temperatures of decomposition, many only bounds and none on Cu or Ni, it was off by 264 K (51%; +264 K), or 135 K (26%; +84 K) with graphite, against 66 K. Those figures count as 650 °C the 2 that didn't grow below that, and the 7 that didn't decompose (1 with graphite)."], "members": [{"member": "CoSi(100)", "note": "None up to 923 K in RPBE. Any metal from the precursor by itself grows at this compound face's rates, though it would soon cover the face, so such growth may be false. As the precursor lands, a ligand already lets go of much of its hold on the metal, so its binding includes that, and its first barriers aren't those of the whole molecule. Whether a search finds such a form is partly chance, and can make similar precursors' binding differ by over 2 eV. The precursor's carbon has no sink in the model's main runs, so any that stays shuts the face, and limits the growth by assumption. A lack of deposition by the precursor alone, or a window's upper end, is therefore no sign that it's stable. In the other limit, if its carbon can also become graphite with no barrier, which may be too easy, the precursor alone first goes on depositing at 525 °C in rev-vdW-DF2.", "rev-vdW-DF2": 423.0, "optB88-vdW": 473.0}, {"member": "CoSi₂(110)", "note": "None up to 923 K in RPBE. Perhaps lower in rev-vdW-DF2 and r²SCAN+rVV10. Any metal from the precursor by itself grows at this compound face's rates, though it would soon cover the face, so such growth may be false. The precursor's carbon has no sink in the model's main runs, so any that stays shuts the face, and limits the growth by assumption. A lack of deposition by the precursor alone, or a window's upper end, is therefore no sign that it's stable. In the other limit, if its carbon can also become graphite with no barrier, which may be too easy, the precursor alone first goes on depositing at 400 °C in rev-vdW-DF2."}, {"member": "CoSi₂(111)", "note": "None up to 923 K in r²SCAN+rVV10 and RPBE. With shared crowding, 773 K. Any metal from the precursor by itself grows at this compound face's rates, though it would soon cover the face, so such growth may be false. As the precursor lands, a ligand already lets go of much of its hold on the metal, so its binding includes that, and its first barriers aren't those of the whole molecule. Whether a search finds such a form is partly chance, and can make similar precursors' binding differ by over 2 eV. The precursor's carbon has no sink in the model's main runs, so any that stays shuts the face, and limits the growth by assumption. A lack of deposition by the precursor alone, or a window's upper end, is therefore no sign that it's stable. In the other limit, if its carbon can also become graphite with no barrier, which may be too easy, the precursor alone first goes on depositing at 450 °C in rev-vdW-DF2. Near or below the simulated amounts of Cl*, DFT's layers rebuild the face or react, so their saturation is unsure, and a real face may go on reacting.", "rev-vdW-DF2": 748.0, "optB88-vdW": 823.0}]}, {"quantity": "the lowest temperature at which the precursor by itself goes on depositing if its carbon can also become graphite with no barrier, in K", "methods_and_checks": ["Our own mean-field simulations of thermal ALD on one face of the film, every 25 °C from 50 to 650 °C, with rate constants from plane-wave DFT: rev-vdW-DF2's structures and vibrations, and each functional's single points. The model has only the film's own surface and buries free carbon only where a quantity says so, so it can miss the decomposition that ends a real window. It assumes that by-products never return, so that an uphill cycle can run, that a dose of Si or B limits itself, and that just one layer of a compound film can react in a cycle, and mixes freely. It also assumes that H and a co-reactant's own species don't crowd the precursor's, though in DFT's layers they do. Many windows rest on that, so a note gives rev-vdW-DF2's value with shared crowding where it differs. Each cycle has its own list of steps, whose choice can change a carbon-bearing precursor's growth hundreds of times, and decide whether there is any. A full layer can jam, since a step's products need their whole size in it, which can give a false lack of growth. Growth counts as the film's where it's near its composition, the precursor doesn't go on depositing with its residues, and no one foreign solid stays favoured, with over one atom a nm² of its foreign elements on the face, through all the doses (in unlimited growth, the precursor's) of the last cycle, or of most of the last ones where they swing. One usually is after some dose, so a real film may be impure. Growth doesn't count as self-limited where a longer dose of the precursor, or of a co-reactant with Al or Zn, was found to raise the deposit steeply, to several layers. All four functionals put every checked deposition from a halide, a carbonyl or RuO4 too far uphill, by about half of its enthalpy's mean size, so a lack of growth, or etching, may be false even where they agree. This model missed our pass mark against published processes (70% of each outcome right, and temperatures within 50 K, better than guessing their median and 75% in order). So did an earlier version, whose cases guided its changes. It ran at its own doses, on flat faces, and is fitted to no case, but wasn't built blind to any. Growth counted, self-limited or not, at any temperature that the paper tried, unless one foreign solid stayed favoured. The figures are rev-vdW-DF2's. Its new cases are too few for a pass. Of 6 processes that grew the metal, it grew it in 3, but all of those are just old cases with one more dose. In 6 that grew an oxide or a nitride, it grew no metal, but nothing else either. For 7 precursors, its temperatures of decomposition were a mean 219 K from the published ones (42% of the absolute temperature; +162 K with its sign), or 120 K (23%; +40 K) if their carbon can become graphite, against 85 K for guessing their median. Many of the published ones are only upper bounds, and one is disputed. On the old cases, which are no test of the changes, it grew the metal in 19 of the 24 that did (RPBE in 4, and rev-vdW-DF2 in 2 if every adsorbate crowds every other), and wrongly in 3 of the 11 that didn't. It was off by 78 K (16%; +58 K) in 18 lowest reported temperatures of growth, against 47 K for guessing, and by 267 K (50%; +255 K) in 8 of decomposition, or 126 K (24%; +37 K) with graphite, against 86 K. Temperatures outside 50 to 650 °C count as those ends, and without graphite 9 of the 15 precursors didn't decompose below 650 °C. Most of the processes that grew the metal burn the ligands of Ru, Rh or Ir, and none confirms the model's growth from a chloride, or of a silicide or an aluminide. The model also missed our pass mark on published processes for Co, Cu, Ni, Pt, W and four nitrides, with no silicide or aluminide among them. They were listed beforehand, but the model was then changed after runs on closely related cycles, and a few weren't calculated. In rev-vdW-DF2 it grew the metal in 13 of 15 that did (7 if every adsorbate crowds every other, and 4 in RPBE), though two of those were only a Cu precursor's own decomposition. The count stayed at 13 until more of nitrogen's steps were added, which made it 14, but that came after these results had been seen, so the gain is no test. It grew the metal in just 2 of 12 more that had been set aside as poorer tests. It grew a conducting nitride in 2 of 10 that did, and only from 450 °C. Of 28 that gave an oxide, another nitride or nothing, it wrongly grew the conductor in 11 (4 with that crowding), and nothing in 14. With O₂ or O₃ as the only co-reactant, all 12 processes of Co, Cu, Ni and W really gave oxides, but it gave the metal in 7. It was off by a mean 122 K (23% of the absolute temperature; +89 K with its sign) in 11 lowest reported temperatures of growth, most of all on the nitrides, against 79 K for guessing their median. In 11 temperatures of decomposition, many only bounds and none on Cu or Ni, it was off by 264 K (51%; +264 K), or 135 K (26%; +84 K) with graphite, against 66 K. Those figures count as 650 °C the 2 that didn't grow below that, and the 7 that didn't decompose (1 with graphite)."], "members": [{"member": "CoSi(100)", "note": "Any metal from the precursor by itself grows at this compound face's rates, though it would soon cover the face, so such growth may be false. As the precursor lands, a ligand already lets go of much of its hold on the metal, so its binding includes that, and its first barriers aren't those of the whole molecule. Whether a search finds such a form is partly chance, and can make similar precursors' binding differ by over 2 eV. The precursor's carbon has no sink in the model's main runs, so any that stays shuts the face, and limits the growth by assumption. A lack of deposition by the precursor alone, or a window's upper end, is therefore no sign that it's stable. In the other limit, if its carbon can also become graphite with no barrier, which may be too easy, the precursor alone first goes on depositing at 525 °C in rev-vdW-DF2.", "r²SCAN+rVV10": 773.0, "optB88-vdW": 823.0, "RPBE": 873.0}, {"member": "CoSi₂(110)", "note": "No temperature can be given in RPBE. With shared crowding, none. Any metal from the precursor by itself grows at this compound face's rates, though it would soon cover the face, so such growth may be false. The precursor's carbon has no sink in the model's main runs, so any that stays shuts the face, and limits the growth by assumption. A lack of deposition by the precursor alone, or a window's upper end, is therefore no sign that it's stable. In the other limit, if its carbon can also become graphite with no barrier, which may be too easy, the precursor alone first goes on depositing at 400 °C in rev-vdW-DF2.", "r²SCAN+rVV10": 773.0}, {"member": "CoSi₂(111)", "note": "Any metal from the precursor by itself grows at this compound face's rates, though it would soon cover the face, so such growth may be false. As the precursor lands, a ligand already lets go of much of its hold on the metal, so its binding includes that, and its first barriers aren't those of the whole molecule. Whether a search finds such a form is partly chance, and can make similar precursors' binding differ by over 2 eV. The precursor's carbon has no sink in the model's main runs, so any that stays shuts the face, and limits the growth by assumption. A lack of deposition by the precursor alone, or a window's upper end, is therefore no sign that it's stable. In the other limit, if its carbon can also become graphite with no barrier, which may be too easy, the precursor alone first goes on depositing at 450 °C in rev-vdW-DF2. Near or below the simulated amounts of Cl*, DFT's layers rebuild the face or react, so their saturation is unsure, and a real face may go on reacting.", "rev-vdW-DF2": 723.0, "r²SCAN+rVV10": 748.0, "optB88-vdW": 773.0}]}, {"quantity": "the width of the film's window of self-limited growth up to 400 °C, in K (25 for each temperature in it)", "methods_and_checks": ["Our own mean-field simulations of thermal ALD on one face of the film, every 25 °C from 50 to 650 °C, with rate constants from plane-wave DFT: rev-vdW-DF2's structures and vibrations, and each functional's single points. The model has only the film's own surface and buries free carbon only where a quantity says so, so it can miss the decomposition that ends a real window. It assumes that by-products never return, so that an uphill cycle can run, that a dose of Si or B limits itself, and that just one layer of a compound film can react in a cycle, and mixes freely. It also assumes that H and a co-reactant's own species don't crowd the precursor's, though in DFT's layers they do. Many windows rest on that, so a note gives rev-vdW-DF2's value with shared crowding where it differs. Each cycle has its own list of steps, whose choice can change a carbon-bearing precursor's growth hundreds of times, and decide whether there is any. A full layer can jam, since a step's products need their whole size in it, which can give a false lack of growth. Growth counts as the film's where it's near its composition, the precursor doesn't go on depositing with its residues, and no one foreign solid stays favoured, with over one atom a nm² of its foreign elements on the face, through all the doses (in unlimited growth, the precursor's) of the last cycle, or of most of the last ones where they swing. One usually is after some dose, so a real film may be impure. Growth doesn't count as self-limited where a longer dose of the precursor, or of a co-reactant with Al or Zn, was found to raise the deposit steeply, to several layers. All four functionals put every checked deposition from a halide, a carbonyl or RuO4 too far uphill, by about half of its enthalpy's mean size, so a lack of growth, or etching, may be false even where they agree. This model missed our pass mark against published processes (70% of each outcome right, and temperatures within 50 K, better than guessing their median and 75% in order). So did an earlier version, whose cases guided its changes. It ran at its own doses, on flat faces, and is fitted to no case, but wasn't built blind to any. Growth counted, self-limited or not, at any temperature that the paper tried, unless one foreign solid stayed favoured. The figures are rev-vdW-DF2's. Its new cases are too few for a pass. Of 6 processes that grew the metal, it grew it in 3, but all of those are just old cases with one more dose. In 6 that grew an oxide or a nitride, it grew no metal, but nothing else either. For 7 precursors, its temperatures of decomposition were a mean 219 K from the published ones (42% of the absolute temperature; +162 K with its sign), or 120 K (23%; +40 K) if their carbon can become graphite, against 85 K for guessing their median. Many of the published ones are only upper bounds, and one is disputed. On the old cases, which are no test of the changes, it grew the metal in 19 of the 24 that did (RPBE in 4, and rev-vdW-DF2 in 2 if every adsorbate crowds every other), and wrongly in 3 of the 11 that didn't. It was off by 78 K (16%; +58 K) in 18 lowest reported temperatures of growth, against 47 K for guessing, and by 267 K (50%; +255 K) in 8 of decomposition, or 126 K (24%; +37 K) with graphite, against 86 K. Temperatures outside 50 to 650 °C count as those ends, and without graphite 9 of the 15 precursors didn't decompose below 650 °C. Most of the processes that grew the metal burn the ligands of Ru, Rh or Ir, and none confirms the model's growth from a chloride, or of a silicide or an aluminide. The model also missed our pass mark on published processes for Co, Cu, Ni, Pt, W and four nitrides, with no silicide or aluminide among them. They were listed beforehand, but the model was then changed after runs on closely related cycles, and a few weren't calculated. In rev-vdW-DF2 it grew the metal in 13 of 15 that did (7 if every adsorbate crowds every other, and 4 in RPBE), though two of those were only a Cu precursor's own decomposition. The count stayed at 13 until more of nitrogen's steps were added, which made it 14, but that came after these results had been seen, so the gain is no test. It grew the metal in just 2 of 12 more that had been set aside as poorer tests. It grew a conducting nitride in 2 of 10 that did, and only from 450 °C. Of 28 that gave an oxide, another nitride or nothing, it wrongly grew the conductor in 11 (4 with that crowding), and nothing in 14. With O₂ or O₃ as the only co-reactant, all 12 processes of Co, Cu, Ni and W really gave oxides, but it gave the metal in 7. It was off by a mean 122 K (23% of the absolute temperature; +89 K with its sign) in 11 lowest reported temperatures of growth, most of all on the nitrides, against 79 K for guessing their median. In 11 temperatures of decomposition, many only bounds and none on Cu or Ni, it was off by 264 K (51%; +264 K), or 135 K (26%; +84 K) with graphite, against 66 K. Those figures count as 650 °C the 2 that didn't grow below that, and the 7 that didn't decompose (1 with graphite)."], "members": [{"member": "CoSi(100)", "note": "At 50 °C in RPBE the deposit's ratio of Si to Co is over an eighth off 1, so some or all of it is another silicide or the metal, though it counts as CoSi. Any metal from the precursor by itself grows at this compound face's rates, though it would soon cover the face, so such growth may be false. As the precursor lands, a ligand already lets go of much of its hold on the metal, so its binding includes that, and its first barriers aren't those of the whole molecule. Whether a search finds such a form is partly chance, and can make similar precursors' binding differ by over 2 eV. The precursor's carbon has no sink in the model's main runs, so any that stays shuts the face, and limits the growth by assumption. A lack of deposition by the precursor alone, or a window's upper end, is therefore no sign that it's stable. In the other limit, if its carbon can also become graphite with no barrier, which may be too easy, the precursor alone first goes on depositing at 525 °C in rev-vdW-DF2. In rev-vdW-DF2 at 250 to 400 °C a dose converts or removes nearly all of the main solid in the one layer within reach, so with a deeper reach it might go on.", "rev-vdW-DF2": 0.0, "r²SCAN+rVV10": 0.0, "optB88-vdW": 0.0}, {"member": "CoSi₂(110)", "note": "Any metal from the precursor by itself grows at this compound face's rates, though it would soon cover the face, so such growth may be false. The precursor's carbon has no sink in the model's main runs, so any that stays shuts the face, and limits the growth by assumption. A lack of deposition by the precursor alone, or a window's upper end, is therefore no sign that it's stable. In the other limit, if its carbon can also become graphite with no barrier, which may be too easy, the precursor alone first goes on depositing at 400 °C in rev-vdW-DF2. Growth counts as self-limited at 625 to 650 °C in optB88-vdW, though it's unlimited at a lower temperature. Only thresholds tell the two apart, so it may still rise in step with the dose. Near or below the simulated amounts of SiCl*, DFT's layers rebuild the face or react, so their saturation is unsure, and a real face may go on reacting.", "RPBE": 0.0}, {"member": "CoSi₂(111)", "note": "With shared crowding, 175 K. Any metal from the precursor by itself grows at this compound face's rates, though it would soon cover the face, so such growth may be false. As the precursor lands, a ligand already lets go of much of its hold on the metal, so its binding includes that, and its first barriers aren't those of the whole molecule. Whether a search finds such a form is partly chance, and can make similar precursors' binding differ by over 2 eV. The precursor's carbon has no sink in the model's main runs, so any that stays shuts the face, and limits the growth by assumption. A lack of deposition by the precursor alone, or a window's upper end, is therefore no sign that it's stable. In the other limit, if its carbon can also become graphite with no barrier, which may be too easy, the precursor alone first goes on depositing at 450 °C in rev-vdW-DF2. In rev-vdW-DF2 at 150 to 400 °C a dose converts or removes nearly all of the main solid in the one layer within reach, so with a deeper reach it might go on. Near or below the simulated amounts of Cl*, DFT's layers rebuild the face or react, so their saturation is unsure, and a real face may go on reacting."}]}]}